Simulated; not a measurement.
{"material": "F-43m YPtSb(110) on Pa-3 SrN₂O₆(110)", "family": "junctions of semiconductors and insulators", "design": {"substrate": "SrN2O6", "film": "YPtSb", "fit": 1}, "method": "One abrupt interface between two stoichiometric slabs in vacuum, at 0 K, with the film strained to the substrate. Indices are on the axes of each space group's standard setting. Each crystal was relaxed beforehand in r²SCAN+rVV10 in VASP. The learned potential PET-MAD ranked its faces and endings, and with D3 chose the arrangement, and but for magnetic metals and some other magnets set the film's thinning and inner displacements and each slab's far face, which DFT holds as they are. r²SCAN+rVV10 in our DFT code (PAW, 480 eV, dipole correction) relaxed up to 6 Å on each side of the interface, and the same atoms of each slab alone, for up to three pairs of endings. The values are those of the pair with the highest work of separation less the cost of its two cuts, which is the potential's less what the bare slabs gain in DFT. Band edges are those of the unstrained bulk crystals in HSE06, plus any spin–orbit shift from r²SCAN in VASP, lined up by the atoms' potentials in each slab's middle, and followed to the interface along any field there.", "check_against_measurements": {"summary": "The valence offsets were compared with published measurements on 103 pairs, whatever face was measured, and the conduction offsets on 40, many of them derived from measured gaps. They were 0.91 and 0.93 eV off (root mean square). Half of the valence offsets were within 0.38 eV, but 19 missed by over 1 eV, and the worst by 3.9 eV. Sorted afterwards, those with a face that is said to be made neutral by a partly filled plane, or with a warning of a field, did no better than predicting no change, and those with a gap of over 6 eV were about 1.2 eV off. The work and the dipole are unchecked. About a fifth of the library was added after this comparison: most of its magnets, ordered alloys and semimetals, every crystal of over 24 atoms, and those with Pr, Nd or a noble gas.", "properties": {"valence offset": {"bar": "missed, with a mean error in a change of 0.92 eV, against a bar of 0.35 and 1.76 for predicting no change", "least_change_taken_as_resolved": "0.95 eV"}, "conduction offset": {"bar": "missed, with a mean error in a change of 0.70 eV, against a bar of 0.35 and 1.42 for predicting no change", "least_change_taken_as_resolved": "0.95 eV"}}}, "known_limit": "Our DFT code often warns that a k-mesh, which is shifted off Γ, lacks the crystal's symmetry. For 107 bulk crystals with that warning, the HSE06 gaps were within 0.1 eV of VASP's. Its effect on the slabs is untested.", "warnings": ["Only those faces of SrN₂O₆ that have small cells were tried, so it may have one of lower energy.", "Nothing tests how far the two crystals would react in time, or whether this interface could be grown. Other faces, endings or oxygen contents can give very different values."], "caution": "Some of these results are doubtful; see the notes after them.", "substrate": {"formula": "SrN2O6", "space_group": "Pa-3", "lattice_lengths_A": [7.684, 7.684, 7.684], "face": "(110)", "cells_in_the_ending": 1, "outer_planes_before_relaxing": "O₃, NO at 0.4 Å, Sr₂N₂O₂ at 1.4 Å, O₂ at 1.6 Å", "on_the_relaxed_bare_face": "each element's outermost atom lies at a depth of 0.0 Å for O, 0.5 Å for N and 2.0 Å for Sr", "hse06_gap_eV": 5.78, "r2scan_rvv10_gap_without_spin_orbit_coupling_eV": 4.31, "spin_orbit_coupling_included": true, "bare_ionisation_energy_eV": 9.15, "bare_electron_affinity_eV": 3.37}, "film": {"formula": "YPtSb", "space_group": "F-43m", "lattice_lengths_A": [6.566, 6.566, 6.566], "face": "(110)", "cells_in_the_ending": 1, "outer_planes_before_relaxing": "YPtSb, YPtSb at 2.3 Å", "on_the_relaxed_bare_face": "each element's outermost atom lies at a depth of 0.0 Å for Sb, 0.2 Å for Y and 0.4 Å for Pt", "note": "The lattice lengths are the unstrained crystal's, and the bare levels the strained film's.", "hse06_gap_eV": 0.64, "r2scan_rvv10_gap_without_spin_orbit_coupling_eV": 0.53, "spin_orbit_coupling_included": true, "bare_ionisation_energy_eV": 3.58, "bare_electron_affinity_eV": 2.94}, "fit": "3 cells of YPtSb(110) on 1 of SrN₂O₆(110), with [1-1-2] along [001], in 83.5 Å² and 216 atoms; the film is strained by −4.4% and −4.4% in the plane and +4.1% along its normal", "values": {"valence_offset_eV": 5.26, "conduction_offset_eV": 0.13, "work_of_separation_J_per_m2": 1.28, "shortest_distance_across_A": 2.09, "interface_dipole_eV": -0.31, "alignment": "between types I and II, as the two conduction edges are nearly level"}, "standard_errors": {}, "definitions": {"valence_offset_eV": "The film's valence edge less the substrate's.", "conduction_offset_eV": "The film's conduction edge less the substrate's.", "work_of_separation_J_per_m2": "The energy to part the interface into two relaxed slabs, with the film still strained.", "shortest_distance_across_A": "The shortest distance between an atom of the substrate and one of the film.", "interface_dipole_eV": "How far joining raises the film's levels against the substrate's, from where a common vacuum level puts them."}, "search": ["the learned potential PET-MAD, with D3's dispersion, relaxed 32 placings, and has a work of separation of 0.88 J/m² for this one", "SrN₂O₆ ends, before relaxing and in one cell of its face, in O₃, NO at 0.4 Å, Sr₂N₂O₂ at 1.4 Å, O₂ at 1.6 Å", "YPtSb ends, before relaxing and in one cell of its face, in YPtSb, YPtSb at 2.3 Å"], "other_endings": [], "bonding": "shortest distance across 2.09 Å (Y–O, the film's atom first); contacts within 1.17 times their covalent radii and 0.7 Å of both atoms' shortest: Y–O 8.4 per nm² at 2.09–2.60 Å, Y–N 1.2 per nm² at 2.29 Å, Sb–Sr 1.2 per nm² at 3.60 Å", "structure": {"cell_A": [[7.684, 0.0, 0.0], [0.0, 10.867, 0.0], [0.0, 0.0, 57.6]], "symbols": "O O O O N O O Sr Sr N N O O N O O O O O O O O N O O Sr Sr N N O O N O O O O O O O O N O O Sr Sr N N O O N O O O O O O O O N O O Sr Sr N N O O N O O O O O O O O N O O Sr Sr N N O O N O O O O O O O O N O O Sr Sr N N O O N O O O O O O O O N O O Sr Sr N N O O N O O O O Y Pt Sb Y Pt Sb Y Pt Sb Y Pt Sb Y Pt Sb Y Pt Sb Y Pt Sb Y Pt Sb Y Pt Sb Y Pt Sb Y Pt Sb Y Pt Sb Y Pt Sb Y Pt Sb Y Pt Sb Y Pt Sb Y Pt Sb Y Pt Sb Y Pt Sb Y Pt Sb Y Pt Sb Y Pt Sb Y Pt Sb Y Pt Sb Y Pt Sb Y Pt Sb Y Pt Sb Y Pt Sb Y Pt Sb Y Pt Sb", "substrate_atoms": 126, "positions_from_the_learned_potential_A": [[0.9, 1.48, 6.83], [1.01, 3.65, 6.82], [5.48, 4.46, 7.69], [2.03, 6.68, 7.67], [0.66, 2.59, 7.33], [7.68, 2.62, 8.43], [3.64, 7.66, 8.74], [0.04, 5.32, 8.73], [0.0, 0.12, 8.85], [2.54, 7.09, 8.72], [5.05, 3.92, 8.72], [4.09, 3.13, 8.71], [7.23, 8.35, 8.42], [6.41, 8.26, 9.37], [5.63, 4.15, 9.83], [1.93, 6.91, 9.82], [2.09, 9.84, 9.9], [2.19, 1.14, 9.97], [6.14, 7.16, 9.88], [5.85, 9.31, 9.8], [5.92, 1.32, 10.33], [1.72, 4.02, 10.37], [2.64, 0.02, 10.32], [3.62, 10.81, 11.07], [0.17, 5.12, 11.42], [3.85, 2.79, 11.35], [3.81, 8.13, 11.34], [6.42, 1.02, 11.43], [1.19, 4.41, 11.44], [7.46, 0.32, 11.47], [4.02, 5.53, 11.68], [5.04, 5.48, 12.4], [5.9, 1.42, 12.49], [1.7, 4.07, 12.53], [1.76, 7.09, 12.76], [1.64, 9.26, 12.74], [5.48, 4.38, 12.8], [5.61, 6.54, 12.74], [5.52, 9.51, 13.02], [2.1, 1.3, 13.07], [1.2, 8.15, 13.11], [0.17, 8.1, 13.84], [3.67, 2.42, 14.09], [0.0, 0.0, 14.14], [0.0, 5.43, 14.14], [2.65, 1.69, 14.14], [5.04, 9.18, 14.14], [4.01, 8.45, 14.19], [7.52, 2.76, 14.44], [6.49, 2.72, 15.16], [5.59, 9.56, 15.2], [2.17, 1.35, 15.25], [2.1, 4.37, 15.44], [2.17, 6.55, 15.49], [6.01, 1.6, 15.5], [5.94, 3.78, 15.55], [6.01, 6.8, 15.74], [1.74, 9.45, 15.79], [2.65, 5.43, 15.83], [3.67, 5.39, 16.56], [0.17, 10.57, 16.81], [3.84, 8.15, 16.85], [3.84, 2.72, 16.85], [6.49, 6.46, 16.85], [1.2, 9.84, 16.85], [7.52, 5.73, 16.9], [4.01, 0.05, 17.15], [5.04, 0.0, 17.88], [5.94, 6.85, 17.92], [1.68, 9.5, 17.97], [1.74, 1.65, 18.16], [1.68, 3.83, 18.21], [5.52, 9.75, 18.22], [5.59, 1.07, 18.27], [5.52, 4.08, 18.46], [2.1, 6.74, 18.5], [1.2, 2.72, 18.54], [0.17, 2.67, 19.27], [3.67, 7.85, 19.52], [0.0, 5.43, 19.57], [0.0, 0.0, 19.57], [2.65, 7.12, 19.57], [5.04, 3.74, 19.57], [4.01, 3.02, 19.62], [7.52, 8.2, 19.87], [6.49, 8.15, 20.6], [5.59, 4.13, 20.64], [2.19, 6.79, 20.69], [1.98, 9.82, 21.18], [2.01, 1.12, 21.19], [6.04, 7.04, 20.98], [5.97, 9.22, 21.01], [6.16, 1.28, 21.41], [1.87, 3.99, 21.29], [2.53, 0.03, 21.5], [3.63, 0.01, 22.1], [0.29, 5.19, 22.14], [3.95, 2.69, 22.27], [3.86, 8.2, 22.15], [6.49, 0.91, 22.54], [1.32, 4.47, 22.28], [7.42, 0.09, 22.71], [3.98, 5.53, 22.62], [4.95, 5.54, 23.39], [5.9, 1.38, 23.56], [1.75, 4.25, 23.45], [1.9, 7.49, 23.92], [1.89, 9.62, 24.33], [5.5, 4.47, 23.75], [5.4, 6.64, 23.82], [4.88, 9.34, 24.34], [2.23, 1.54, 24.28], [1.37, 8.51, 24.43], [0.26, 8.39, 25.03], [3.86, 2.17, 25.56], [7.6, 0.27, 25.26], [0.0, 5.84, 24.51], [2.78, 1.63, 25.39], [4.8, 9.22, 25.55], [4.03, 8.39, 26.12], [7.64, 2.96, 25.39], [7.48, 3.45, 26.5], [5.5, 9.95, 26.33], [2.13, 1.11, 26.4], [0.01, 2.82, 27.56], [7.11, 4.68, 26.62], [3.21, 5.08, 50.69], [3.32, 7.87, 50.48], [0.72, 3.31, 50.78], [7.08, 5.09, 48.22], [2.02, 4.24, 48.26], [1.99, 6.93, 48.24], [3.22, 5.08, 45.83], [3.27, 7.84, 45.83], [0.72, 3.31, 45.83], [4.5, 8.7, 43.41], [1.99, 4.22, 43.41], [2.0, 6.94, 43.41], [3.22, 5.08, 41.0], [3.27, 7.84, 41.0], [0.72, 3.31, 41.0], [7.06, 5.08, 38.58], [1.99, 4.22, 38.58], [2.0, 6.94, 38.58], [3.22, 5.08, 36.16], [3.27, 7.84, 36.16], [5.84, 6.94, 36.16], [7.06, 5.08, 33.75], [1.99, 4.22, 33.75], [2.0, 6.94, 33.75], [3.27, 5.2, 31.41], [3.39, 7.95, 31.08], [0.75, 3.32, 31.37], [7.13, 5.06, 28.94], [2.14, 4.34, 29.2], [2.01, 6.99, 28.74], [5.78, 1.45, 50.69], [5.88, 4.25, 50.48], [3.28, 10.56, 50.78], [1.95, 1.47, 48.22], [4.58, 0.61, 48.26], [4.55, 3.31, 48.24], [5.78, 1.46, 45.83], [5.84, 4.22, 45.83], [3.28, 10.56, 45.83], [7.06, 5.08, 43.41], [4.55, 0.6, 43.41], [4.56, 3.31, 43.41], [5.78, 1.46, 41.0], [5.84, 4.22, 41.0], [3.28, 10.56, 41.0], [1.94, 1.46, 38.58], [4.55, 0.6, 38.58], [4.56, 3.31, 38.58], [5.78, 1.46, 36.16], [5.84, 4.22, 36.16], [0.72, 3.31, 36.16], [1.94, 1.46, 33.75], [4.55, 0.6, 33.75], [4.56, 3.31, 33.75], [5.86, 1.47, 31.39], [5.86, 4.23, 31.35], [3.31, 10.58, 31.28], [1.96, 1.56, 28.68], [4.66, 0.67, 29.15], [4.58, 3.34, 28.94], [0.65, 8.7, 50.69], [0.76, 0.62, 50.48], [5.84, 6.94, 50.78], [4.51, 8.71, 48.22], [7.14, 7.86, 48.26], [7.11, 10.55, 48.24], [0.66, 8.7, 45.83], [0.71, 0.6, 45.83], [5.84, 6.94, 45.83], [1.94, 1.46, 43.41], [7.12, 7.84, 43.41], [7.12, 10.56, 43.41], [0.66, 8.7, 41.0], [0.71, 0.6, 41.0], [5.84, 6.94, 41.0], [4.5, 8.7, 38.58], [7.12, 7.84, 38.58], [7.12, 10.56, 38.58], [0.66, 8.7, 36.16], [0.71, 0.6, 36.16], [3.28, 10.56, 36.16], [4.5, 8.7, 33.75], [7.12, 7.84, 33.75], [7.12, 10.56, 33.75], [0.74, 8.73, 31.37], [0.81, 0.65, 31.22], [5.85, 6.96, 31.31], [4.57, 8.77, 28.49], [7.18, 7.87, 29.14], [7.2, 10.57, 28.92]], "relaxed_positions_A": [[0.9, 1.48, 6.83], [1.01, 3.65, 6.82], [5.48, 4.46, 7.69], [2.03, 6.68, 7.67], [0.66, 2.59, 7.33], [7.68, 2.62, 8.43], [3.64, 7.66, 8.74], [0.04, 5.32, 8.73], [0.0, 0.12, 8.85], [2.54, 7.09, 8.72], [5.05, 3.92, 8.72], [4.09, 3.13, 8.71], [7.23, 8.35, 8.42], [6.41, 8.26, 9.37], [5.63, 4.15, 9.83], [1.93, 6.91, 9.82], [2.09, 9.84, 9.9], [2.19, 1.14, 9.97], [6.14, 7.16, 9.88], [5.85, 9.31, 9.8], [5.92, 1.32, 10.33], [1.72, 4.02, 10.37], [2.64, 0.02, 10.32], [3.62, 10.81, 11.07], [0.17, 5.12, 11.42], [3.85, 2.79, 11.35], [3.81, 8.13, 11.34], [6.42, 1.02, 11.43], [1.19, 4.41, 11.44], [7.46, 0.32, 11.47], [4.02, 5.53, 11.68], [5.04, 5.48, 12.4], [5.9, 1.42, 12.49], [1.7, 4.07, 12.53], [1.76, 7.09, 12.76], [1.64, 9.26, 12.74], [5.48, 4.38, 12.8], [5.61, 6.54, 12.74], [5.52, 9.51, 13.02], [2.1, 1.3, 13.07], [1.2, 8.15, 13.11], [0.17, 8.1, 13.84], [3.67, 2.42, 14.09], [0.0, 0.0, 14.14], [0.0, 5.43, 14.14], [2.65, 1.69, 14.14], [5.04, 9.18, 14.14], [4.01, 8.45, 14.19], [7.52, 2.76, 14.44], [6.49, 2.72, 15.16], [5.59, 9.56, 15.2], [2.17, 1.35, 15.25], [2.1, 4.37, 15.44], [2.17, 6.55, 15.49], [6.01, 1.6, 15.5], [5.94, 3.78, 15.55], [6.01, 6.8, 15.74], [1.74, 9.45, 15.79], [2.65, 5.43, 15.83], [3.67, 5.39, 16.56], [0.17, 10.57, 16.81], [3.84, 8.15, 16.85], [3.84, 2.72, 16.85], [6.49, 6.46, 16.85], [1.2, 9.84, 16.85], [7.52, 5.73, 16.9], [4.01, 0.05, 17.15], [5.04, 0.0, 17.88], [5.94, 6.85, 17.92], [1.68, 9.5, 17.97], [1.74, 1.65, 18.16], [1.68, 3.83, 18.21], [5.52, 9.75, 18.22], [5.59, 1.07, 18.27], [5.52, 4.08, 18.46], [2.1, 6.74, 18.5], [1.2, 2.72, 18.54], [0.17, 2.67, 19.27], [3.67, 7.85, 19.52], [0.0, 5.43, 19.57], [0.0, 0.0, 19.57], [2.65, 7.12, 19.57], [5.04, 3.74, 19.57], [4.01, 3.02, 19.62], [7.52, 8.2, 19.87], [6.49, 8.15, 20.6], [5.59, 4.13, 20.64], [2.16, 6.81, 20.68], [2.09, 9.87, 20.91], [2.13, 1.17, 20.93], [6.0, 7.04, 20.9], [5.96, 9.21, 21.0], [6.05, 1.35, 21.13], [1.78, 4.04, 21.24], [2.64, 0.08, 21.26], [3.69, 0.04, 21.93], [0.21, 5.17, 22.22], [3.89, 2.77, 22.31], [3.8, 8.24, 22.27], [6.57, 1.1, 22.24], [1.26, 4.47, 22.29], [7.53, 0.31, 22.33], [3.99, 5.6, 22.5], [4.97, 5.57, 23.28], [6.12, 1.65, 23.27], [1.76, 4.21, 23.41], [1.76, 7.22, 23.8], [1.84, 9.4, 23.83], [5.39, 4.47, 23.72], [5.54, 6.63, 23.61], [5.19, 9.78, 23.92], [2.19, 1.4, 23.92], [1.26, 8.33, 24.13], [0.17, 8.37, 24.75], [4.0, 1.96, 24.95], [7.7, 0.39, 25.03], [-0.12, 5.52, 24.84], [2.94, 1.35, 24.92], [5.09, 9.31, 25.07], [4.34, 8.34, 25.34], [7.58, 2.92, 25.35], [7.84, 3.41, 26.51], [5.79, 9.8, 26.02], [2.55, 0.63, 25.91], [1.0, 2.66, 27.26], [6.66, 6.27, 26.97], [3.98, 4.88, 50.18], [4.08, 7.67, 49.98], [1.48, 3.12, 50.28], [7.84, 4.89, 47.72], [2.78, 4.04, 47.76], [2.75, 6.73, 47.73], [3.98, 4.88, 45.33], [4.04, 7.64, 45.33], [1.48, 3.12, 45.33], [5.26, 8.51, 42.91], [2.76, 4.02, 42.91], [2.76, 6.74, 42.91], [3.98, 4.88, 40.49], [4.04, 7.64, 40.49], [1.48, 3.12, 40.49], [7.82, 4.88, 38.08], [2.76, 4.02, 38.08], [2.76, 6.74, 38.08], [3.98, 4.88, 35.66], [4.04, 7.64, 35.66], [6.6, 6.74, 35.66], [7.82, 4.88, 33.24], [2.76, 4.02, 33.24], [2.76, 6.74, 33.24], [4.06, 5.11, 30.89], [4.38, 7.83, 30.25], [1.53, 3.16, 30.86], [7.75, 4.87, 28.28], [2.9, 4.12, 28.75], [2.82, 6.72, 28.19], [6.54, 1.26, 50.18], [6.64, 4.05, 49.98], [4.04, 10.36, 50.28], [2.71, 1.27, 47.72], [5.35, 0.42, 47.76], [5.31, 3.11, 47.73], [6.54, 1.26, 45.33], [6.6, 4.02, 45.33], [4.04, 10.36, 45.33], [7.82, 4.88, 42.91], [5.32, 0.4, 42.91], [5.32, 3.12, 42.91], [6.54, 1.26, 40.49], [6.6, 4.02, 40.49], [4.04, 10.36, 40.49], [2.7, 1.26, 38.08], [5.32, 0.4, 38.08], [5.32, 3.12, 38.08], [6.54, 1.26, 35.66], [6.6, 4.02, 35.66], [1.48, 3.12, 35.66], [2.7, 1.26, 33.24], [5.32, 0.4, 33.24], [5.32, 3.12, 33.24], [6.6, 1.31, 30.87], [6.63, 4.07, 30.8], [4.08, 10.42, 30.78], [2.53, 1.33, 28.2], [5.38, 0.45, 28.65], [5.27, 3.05, 28.4], [1.42, 8.5, 50.18], [1.52, 0.43, 49.98], [6.6, 6.74, 50.28], [5.28, 8.52, 47.72], [7.91, 7.66, 47.76], [7.88, 10.35, 47.73], [1.42, 8.51, 45.33], [1.48, 0.4, 45.33], [6.6, 6.74, 45.33], [2.7, 1.26, 42.91], [7.88, 7.64, 42.91], [7.88, 10.36, 42.91], [1.42, 8.51, 40.49], [1.48, 0.4, 40.49], [6.6, 6.74, 40.49], [5.26, 8.51, 38.08], [7.88, 7.64, 38.08], [7.88, 10.36, 38.08], [1.42, 8.51, 35.66], [1.48, 0.4, 35.66], [4.04, 10.36, 35.66], [5.26, 8.51, 33.24], [7.88, 7.64, 33.24], [7.88, 10.36, 33.24], [1.69, 8.51, 30.91], [1.53, 0.43, 30.79], [6.74, 6.8, 30.83], [5.54, 7.94, 27.56], [8.14, 7.7, 28.74], [7.85, 10.29, 28.5]], "largest_force_eV_per_A": 0.095}, "notes_on_the_results": {"warnings": ["In the slab of YPtSb, the elements' potentials have shifted from the bulk's by amounts that differ by 0.33 eV, and their mean places its edges.", "Alone, the slab of YPtSb has states deep in its gap, as a face that isn't fully reconstructed does. Its bare levels, the dipole and the work may therefore be far from a real surface's, and so may the line-up where the crystals hardly bond.", "The joined cell has next to no gap in r²SCAN, so the offsets depend on how the states there are filled.", "The joined cell has rearranged, moving an atom of O in SrN₂O₆ by 3.0 Å, and another search could end elsewhere.", "The crystals have begun to react or mix, and the values include that. These atoms have lost at least half of their shortest bonds to their own crystal, and are bonded to the other: 1 O of SrN₂O₆ (from N to Y)."]}, "run_times": ["structure search with the learned potential PET-MAD and D3 (216 atoms): 1,340 s on 16 vCPUs (AMD EPYC).", "r²SCAN+rVV10 potentials and edges of a bulk crystal in our DFT code, 2 runs (3 to 36 atoms): 6 s each on 16 vCPUs (AMD EPYC).", "HSE06 band edges of a bulk crystal in our DFT code (36 atoms): 16 s on 60 vCPUs (AMD EPYC).", "HSE06 band edges of a bulk crystal in our DFT code (3 atoms): 9 s on 16 vCPUs (AMD EPYC).", "r²SCAN+rVV10 relaxation of a slab in our DFT code, 4 runs (90 to 216 atoms): 164 to 3,719 s each on 16 vCPUs (AMD EPYC).", "r²SCAN+rVV10 single point of a slab in our DFT code, 3 runs (90 to 216 atoms): 49 to 526 s each on 16 vCPUs (AMD EPYC)."]}